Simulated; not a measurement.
{"what": "One Ar atom of 75 eV hits Si(100)-(2×1), with one Br on each dimer atom, along the normal, as an ion from a plasma would", "aimed_at": "a point 0.1 Å from the middle of the widest gap between the top atoms", "series": "Other records change one of the energy, the projectile, the angle, the aim and the surface.", "method": "Born–Oppenheimer dynamics on r²SCAN forces from plane-wave PAW DFT in VASP, at a cutoff of 400 eV, with the PAW files Si_GW, H_GW, Br_GW and Ar_GW, the Γ point, Gaussian smearing of 0.08 eV and no dipole correction. Our script moved the atoms by velocity Verlet, with a varying time step. The slab was relaxed in r²SCAN, to forces of 0.04 eV/Å, and starts at rest, with no thermal or zero-point motion. The Ar arrives as a neutral atom with 75 eV far from the surface, and stands for an ion that has been neutralised on its way in. The atoms at the slab's back are on weak springs, with friction and a mass of at least 16 daltons, so that they take up the shock as a deep solid would. Atoms over 6.1 Å to the side of the first contact have a weaker friction, which takes up what would have spread sideways, unless the projectile has touched them or they're off their sites. Spin-polarised states are tried as atoms come loose. They're also tried every 70 steps while a bond is broken. If a trial's state is lower, and the atom or group that gains the moment is loose, that gets the difference back as motion, having been pulled back by too high a state. Otherwise the difference is lost. Whatever comes clear of the slab is taken out of the cell, and its energy is corrected for the rest of its way by calculating it and the slab apart. The run ends 60 fs after the last atom had 1 eV or was on its way out, or at a limit of time or steps. It goes on for up to 510 fs after the hardest collision while a halogen, or a projectile heavier than He, is driven in and most of the energy is potential, since it may then rebound. If a bond has changed, an atom other than H is over 2 Å from its place, or the slab has gained or lost an atom, it's then relaxed with its back held, which is a sudden quench.", "surface": "The slab was cut from the bulk crystal, with 7 atomic layers and an H-capped back. The lowest 2 layers and their H are held. For this impact it was repeated sideways, to 2 times the area and thickened by 2.7 Å of its crystal. The cell is Si₁₄₄Br₁₆H₃₂, over 236 Å², and 13.7 Å thick. Here only 64 atoms count as its back, and the rest are free.", "known_errors": "This is one trajectory, and no yield or mean. The first collision changes smoothly with the aim and the energy, but what leaves and what damage stays can change wholly with a shift of a few tenths of an Å, as a real surface's vibrations would bring. The surface is undamaged, where one under a plasma is soon disordered. The electrons stay in their ground state, so an ion's neutralisation energy and any heating of the electrons are left out. Along the part of its path that lies no more than 1 Å outside the slab, Lindhard and Scharff's formula puts the projectile's loss to them at 3.3 eV (4% of its energy), which is only a rough guide for so slow an atom. The usual cells' sizes and frictions were tested with the learned potential NEP89 and a ZBL repulsion, on 780 impacts of Ar at 25 to 75 eV on 13 surfaces, against cells of about 800 to 1,500 atoms, which for the amorphous ones were wider but no deeper. The projectile's fate was the same in 97%, and the energy that it kept differed by a mean 0.4% of the impact's. Where either cell lost an atom off its top, both lost as many in about 70%. The counts of broken bonds differed by 28% of their mean. This sort of impact hasn't been checked against measurements.", "depths": "Depths count down from the host's top, which is the highest atom of its own elements in the slab at rest, outside any loose molecule, and are negative above that. Bonds are judged by distance.", "first_atoms_near_the_line_of_flight_in_r²SCAN": [{"atom": "Si", "depth_Å": 1.21, "off_the_line_by_Å": 1.9, "bonded_to": "4 Si", "its_shortest_bond_Å": 2.35}, {"atom": "Si", "depth_Å": 2.45, "off_the_line_by_Å": 0.15, "bonded_to": "4 Si", "its_shortest_bond_Å": 2.37}, {"atom": "Si", "depth_Å": 3.84, "off_the_line_by_Å": 1.84, "bonded_to": "4 Si", "its_shortest_bond_Å": 2.37}, {"atom": "Si", "depth_Å": 6.64, "off_the_line_by_Å": 1.8, "bonded_to": "4 Si", "its_shortest_bond_Å": 2.34}], "the_hardest_collision": {"about": "The step with the greatest force on the projectile, before anything had left. Its potential energy counts from the slab at rest and the projectile far away, and is a single point in each method on r²SCAN's structures. ", "fs": 36.0, "depth_Å": 1.43, "nearest_atom": "Si", "distance_Å": 1.26, "r²SCAN_force_eV_per_Å": 116.1, "the_projectile's_kinetic_energy_eV": 20.33, "potential_energy_eV": {"r²SCAN": 35.1, "r²SCAN+rVV10": 34.91, "PBEsol": 33.92, "RPBE": 35.66}, "the_methods'_spread": "1.74 eV, which is 2% of the impact's energy"}, "tests": [{"test": "The whole impact again in PBEsol, on the slab relaxed in that at the same lattice", "outcome": "The Ar hasn't left by the end, when it's 3.4 Å beneath the host's top, with 0.0 eV of kinetic energy. Knocked out through the back: Si. The impact reaches the slab's back, so the slab wasn't relaxed.", "the_projectile's_greatest_depth_Å": 4.26, "the_fastest_recoil_eV": 62.31}, {"test": "The whole impact again in RPBE, on the slab relaxed in that at the same lattice", "outcome": "The Ar hasn't left by the end, when it's 3.4 Å beneath the host's top, with 0.0 eV of kinetic energy. Knocked out through the back: Si. The impact reaches the slab's back, so the slab wasn't relaxed.", "the_projectile's_greatest_depth_Å": 4.05, "the_fastest_recoil_eV": 61.02}], "starting_structure": {"about": "36 atoms at and beneath the first contact, relaxed in r²SCAN. All places are in Cartesian Å, with x and y from the aim, and z from the host's top. The line of flight crosses x = y = 0 at z = -0.01.", "cell": [[10.872, 10.872, 0.0], [-10.872, 10.872, 0.0], [0.0, 0.0, 27.7]], "r²SCAN_gap_on_these_k-points_eV": 1.2, "atoms": ["Br 2.57 0.02 2.10", "Br -0.15 -2.69 2.10", "Br -0.14 2.73 2.10", "Br -2.86 0.01 2.10", "Si 3.08 -0.49 -0.01", "Si 0.36 -3.21 -0.01", "Si -0.65 3.24 0.00", "Si -3.37 0.52 0.00", "Si 4.78 -2.20 0.00", "Si 2.07 -4.91 0.00", "Si -2.36 4.95 -0.01", "Si -5.08 2.23 -0.01", "Si -1.57 1.44 -1.20", "Si 1.15 4.16 -1.20", "Si -4.29 -1.27 -1.20", "Si 3.86 -3.99 -1.20", "Si 1.28 -1.41 -1.21", "Si 4.00 1.31 -1.21", "Si -1.44 -4.13 -1.21", "Si -4.16 4.03 -1.21", "Si -0.15 0.02 -2.45", "Si 2.57 2.74 -2.45", "Si -2.87 -2.70 -2.45", "Si 2.58 -2.70 -2.69", "Si -2.86 2.73 -2.69", "Si 5.29 0.01 -2.69", "Si 1.21 1.38 -3.84", "Si -1.50 -1.34 -3.84", "Si 3.93 -1.34 -4.02", "Si -1.50 4.09 -4.02", "Si 1.22 -4.06 -4.02", "Si -4.22 1.37 -4.02", "Si 2.55 0.04 -5.29", "Si -0.17 -2.68 -5.29", "Si -0.11 2.70 -5.29", "Si -2.83 -0.02 -5.29"]}, "run_times": ["r²SCAN relaxation in VASP (192 atoms): 1,240 s on 32 vCPUs (AMD EPYC).", "single points of a free atom or molecule in VASP, in several spin states (r²SCAN), 2 runs (1 atoms): 32 to 36 s each on 16 vCPUs (AMD EPYC, Intel Xeon).", "a leg of a r²SCAN trajectory in VASP, 9 runs (193 atoms): 5,413 to 8,441 s each on 32 vCPUs (AMD EPYC, Intel Xeon).", "single points in VASP (r²SCAN, r²SCAN+rVV10, PBEsol, RPBE), 2 runs (192 to 193 atoms): 487 to 563 s each on 32 vCPUs (AMD EPYC).", "single points of a free atom or molecule in VASP, in several spin states (r²SCAN, r²SCAN+rVV10, PBEsol, RPBE) (1 atoms): 54 s on 16 vCPUs (AMD EPYC).", "r²SCAN single point in VASP, with Bader's charges by critic2 (192 atoms): 284 s on 32 vCPUs (AMD EPYC).", "PBEsol relaxation in VASP (192 atoms): 973 s on 32 vCPUs (AMD EPYC).", "single points of a free atom or molecule in VASP, in several spin states (PBEsol), 2 runs (1 atoms): 13 to 26 s each on 16 vCPUs (AMD EPYC).", "a leg of a PBEsol trajectory in VASP, 4 runs (193 atoms): 304 to 7,494 s each on 32 vCPUs (AMD EPYC, Intel Xeon).", "RPBE relaxation in VASP (192 atoms): 1,505 s on 32 vCPUs (AMD EPYC).", "single points of a free atom or molecule in VASP, in several spin states (RPBE), 2 runs (1 atoms): 24 to 25 s each on 16 vCPUs (AMD EPYC).", "a leg of a RPBE trajectory in VASP, 5 runs (193 atoms): 2,751 to 7,423 s each on 32 vCPUs (AMD EPYC, Intel Xeon)."]}